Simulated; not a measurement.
{"series": "Wet etching by H₂O₂ with HF, as an oxidant, with 3 further water molecules: Si–SiH₃, with F or SiH₃ on the centre", "what_changes": "the number of SiH₃ groups on the centre", "about": "These values are gathered from the members' own records, and the series may have further members that aren't given here. A pair of members is compared in the methods that have both. The methods disagree on it if two put it in opposite orders, each by more than any stated margin, and it's otherwise too close to tell if one is within that margin. Signs are counted likewise. A percentage is null where the mean size is within the margin. Agreement between methods doesn't show that they're right.", "quantities": [{"quantity": "the free-energy barrier at 25 °C, in kJ/mol, as the largest rise from the separate reactants, their complex or an intermediate", "methods_and_checks": ["Each cluster is a free molecule, whose name gives the bond that breaks after a dash, or as atoms 1 and 2 of its SMILES, and one step's rate isn't a film's etch rate. The functionals' values are def2-TZVPD single points by PySCF 2.15.1, in SMD water unless another continuum is named, on B3LYP-D4's structures, which a learned potential proposed, and with B3LYP-D4's vibrations. Any CCSD(T) is Psi4 1.11's DLPNO, with MP2's correction to the basis limit and ωB97M-V's solvation. The separate reactants are the cluster alone, and the etchant with its waters, each at 1 mol/L but for water, which is pure. Every method's barrier is along the path whose top is the lowest found by ωB97M-V, though it may start from a minimum beside that path, and every method's highest free energy is on that same path, which needn't be the lowest by the other methods. These calculations missed their check against measurements. ωB97M-V's barriers are 13 kJ/mol (17%) off on average for molecules in water, and order 49 of 53 clearly different pairs rightly, but its differences are about as far off as the measured ones are large. Against films' etch rates it's 27 kJ/mol (30%) off for Si, Ge and their compounds, and 44 (54%) too low for metals' oxides. It orders only 24 of 35 clear pairs of films rightly, and wrongly makes nitride faster than silica in dilute HF, and Ge slower than Si in H₂O₂.", "In our oxidations by peroxides, ωB97M-V is on average 14 kJ/mol (about 12% of the barrier) above CCSD(T) at 100 highest saddles whose O–O is over 1.7 Å, by up to 49, but on average level with it at 292 shorter ones. So a barrier with a long O–O is probably too high, and its choice between two mechanisms with unlike O–O lengths is unreliable.", "The products' complex is the lowest oxidised form that was found, which may lie further steps beyond the last saddle.", "The etchant's parts start together, and the cost of bringing them together from a dilute bath is left out."], "members": [{"member": "SiF₃–SiH₃", "note": "Oxidation in several steps. Its zero leaves out the coming together of HF and H₂O₂ from a dilute bath, whose free energy is +10 kJ/mol by ωB97M-V at 1 mol/L, from three waters round each.", "ωB97M-V": 65.3, "PBE0-D3(BJ)": 50.1, "r²SCAN-D4": 28.1, "LC-ωPBE-D3(BJ)": 81.7, "CCSD(T)": 65.3, "ωB97M-V in C-PCM": 76.3}, {"member": "Si(SiH₃)F₂–SiH₃", "note": "Oxidation in several steps. Its zero leaves out the coming together of HF and H₂O₂ from a dilute bath, whose free energy is +10 kJ/mol by ωB97M-V at 1 mol/L, from three waters round each.", "ωB97M-V": 69.0, "PBE0-D3(BJ)": 55.4, "r²SCAN-D4": 28.2, "LC-ωPBE-D3(BJ)": 83.8, "ωB97M-V in C-PCM": 79.8}, {"member": "Si(SiH₃)₂F–SiH₃", "note": "Oxidation in several steps. Its zero leaves out the coming together of HF and H₂O₂ from a dilute bath, whose free energy is +10 kJ/mol by ωB97M-V at 1 mol/L, from three waters round each.", "ωB97M-V": 87.8, "PBE0-D3(BJ)": 83.0, "r²SCAN-D4": 54.3, "LC-ωPBE-D3(BJ)": 106.2, "ωB97M-V in C-PCM": 97.6}, {"member": "Si(SiH₃)₃–SiH₃", "note": "Oxidation in several steps. Its zero leaves out the coming together of HF and H₂O₂ from a dilute bath, whose free energy is +10 kJ/mol by ωB97M-V at 1 mol/L, from three waters round each.", "ωB97M-V": 117.3, "PBE0-D3(BJ)": 115.2, "LC-ωPBE-D3(BJ)": 149.3, "ωB97M-V in C-PCM": 132.8}]}, {"quantity": "the path's highest free energy above the separate reactants at 25 °C, in kJ/mol", "methods_and_checks": ["Each cluster is a free molecule, whose name gives the bond that breaks after a dash, or as atoms 1 and 2 of its SMILES, and one step's rate isn't a film's etch rate. The functionals' values are def2-TZVPD single points by PySCF 2.15.1, in SMD water unless another continuum is named, on B3LYP-D4's structures, which a learned potential proposed, and with B3LYP-D4's vibrations. Any CCSD(T) is Psi4 1.11's DLPNO, with MP2's correction to the basis limit and ωB97M-V's solvation. The separate reactants are the cluster alone, and the etchant with its waters, each at 1 mol/L but for water, which is pure. Every method's barrier is along the path whose top is the lowest found by ωB97M-V, though it may start from a minimum beside that path, and every method's highest free energy is on that same path, which needn't be the lowest by the other methods. These calculations missed their check against measurements. ωB97M-V's barriers are 13 kJ/mol (17%) off on average for molecules in water, and order 49 of 53 clearly different pairs rightly, but its differences are about as far off as the measured ones are large. Against films' etch rates it's 27 kJ/mol (30%) off for Si, Ge and their compounds, and 44 (54%) too low for metals' oxides. It orders only 24 of 35 clear pairs of films rightly, and wrongly makes nitride faster than silica in dilute HF, and Ge slower than Si in H₂O₂.", "In our oxidations by peroxides, ωB97M-V is on average 14 kJ/mol (about 12% of the barrier) above CCSD(T) at 100 highest saddles whose O–O is over 1.7 Å, by up to 49, but on average level with it at 292 shorter ones. So a barrier with a long O–O is probably too high, and its choice between two mechanisms with unlike O–O lengths is unreliable.", "The products' complex is the lowest oxidised form that was found, which may lie further steps beyond the last saddle.", "The etchant's parts start together, and the cost of bringing them together from a dilute bath is left out."], "members": [{"member": "SiF₃–SiH₃", "ωB97M-V": 65.3, "PBE0-D3(BJ)": 50.1, "r²SCAN-D4": 28.1, "LC-ωPBE-D3(BJ)": 81.7, "CCSD(T)": 65.3, "ωB97M-V in C-PCM": 76.3}, {"member": "Si(SiH₃)F₂–SiH₃", "ωB97M-V": 69.0, "PBE0-D3(BJ)": 55.4, "r²SCAN-D4": 28.2, "LC-ωPBE-D3(BJ)": 83.8, "ωB97M-V in C-PCM": 79.8}, {"member": "Si(SiH₃)₂F–SiH₃", "ωB97M-V": 87.8, "PBE0-D3(BJ)": 83.0, "r²SCAN-D4": 54.3, "LC-ωPBE-D3(BJ)": 106.2, "ωB97M-V in C-PCM": 97.6}, {"member": "Si(SiH₃)₃–SiH₃", "ωB97M-V": 117.3, "PBE0-D3(BJ)": 115.2, "LC-ωPBE-D3(BJ)": 149.3, "ωB97M-V in C-PCM": 132.8}]}]}